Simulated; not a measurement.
{"series": "Adsorption of single atoms on Si(100)-(2×1), with one OH and one H on each dimer, and every OH on the same side of the row", "what_changes": "the element", "about": "These values are gathered from the members' own records, and the series may have further members that aren't given here. A pair of members is compared in the methods that have both. The methods disagree on it if two put it in opposite orders, each by more than any stated margin, and it's otherwise too close to tell if one is within that margin. Signs are counted likewise. A percentage is null where the mean size is within the margin. Agreement between methods doesn't show that they're right.", "quantities": [{"quantity": "adsorption energy, in eV", "methods_and_checks": ["Plane-wave PAW DFT, with one adsorbate in a periodic slab's cell. A learned potential proposed the poses, r²SCAN+rVV10 relaxed the best, and the other functionals took its lowest structure, which they relaxed again on metals and left as it was elsewhere, so another form may be lower in them. Each value is for the lowest structure found in which the adsorbate stays whole, counted from the clean slab and the free adsorbate, and is negative for binding. A member that reacted in every start, or in effect in its lowest structure, is missing. Reactions weren't searched for and no barrier was calculated, so a member with no remark on a lower product may be only metastable too. Members can also differ in their cell, as each one's coverage shows, and unlike surfaces in their slab's thickness and in how fully they're ended."], "members": [{"member": "H", "note": "0.8 per nm²; H bonded to the surface's Si at 1.49 Å, with 1 Si–Si bond of the slab opened, in effect an addition, in which a Si–Si bond has opened and an H of the slab has moved to another atom; counted from a metastable form of the clean slab; its class is unchecked against measurements", "r²SCAN+rVV10": -1.3, "rev-vdW-DF2": -1.33, "RPBE-D3": -1.25, "HSE06-D3": -1.22, "ωB97M-V": -1.25}, {"member": "N", "note": "0.8 per nm²; N bonded to the surface's Si at 1.66 Å, with 1 Si–Si bond of the slab opened, reaching below the outermost atoms; counted from a metastable form of the clean slab; its class is unchecked against measurements; its own record has a doubt", "r²SCAN+rVV10": -4.95, "rev-vdW-DF2": -5.23, "RPBE-D3": -4.92, "HSE06-D3": -4.77}, {"member": "F", "note": "0.8 per nm²; F bonded to the surface's Si at 1.62 Å, with 1 Si–Si bond of the slab opened, reaching below the outermost atoms; counted from a metastable form of the clean slab; its class is unchecked against measurements", "r²SCAN+rVV10": -4.02, "rev-vdW-DF2": -4.08, "RPBE-D3": -3.78, "HSE06-D3": -3.8, "ωB97M-V": -3.91}, {"member": "S", "note": "0.8 per nm²; S bonded to the surface's Si at 2.16 Å, with 1 Si–Si bond of the slab opened; counted from a metastable form of the clean slab; its class is unchecked against measurements", "r²SCAN+rVV10": -4.66, "rev-vdW-DF2": -4.58, "RPBE-D3": -4.42, "HSE06-D3": -4.66, "ωB97M-V": -4.62}, {"member": "Cl", "note": "0.8 per nm²; Cl bonded to the surface's Si at 2.10 Å, with 1 Si–Si bond of the slab opened; counted from a metastable form of the clean slab; its class is unchecked against measurements", "r²SCAN+rVV10": -2.21, "rev-vdW-DF2": -2.12, "RPBE-D3": -2.04, "HSE06-D3": -2.16, "ωB97M-V": -2.07}, {"member": "Br", "note": "0.8 per nm²; hydrogen-bonded; counted from a metastable form of the clean slab; this state may have a partly filled band, so its energy may depend more than usual on the coverage; its class is unchecked against measurements; its own record has a doubt", "r²SCAN+rVV10": -1.53, "rev-vdW-DF2": -1.65, "RPBE-D3": -1.45, "HSE06-D3": -1.24}], "agreement": {"margin": 0.05, "all methods": {"on_each_member's_sign": {"agree": 6, "disagree": 0}, "on_each_pair's_order": {"agree": 14, "disagree": 0, "too_close_to_tell": 1}}, "rev-vdW-DF2 against r²SCAN+rVV10": {"on_each_member's_sign": {"agree": 6, "disagree": 0}, "on_each_pair's_order": {"agree": 15, "disagree": 0}, "mean_difference": -0.0533, "mean_absolute_difference_as_percent_of_the_mean_size": 3.5, "mean_absolute_difference_in_changes_between_members_as_percent_of_their_mean_size": 8.4}, "RPBE-D3 against r²SCAN+rVV10": {"on_each_member's_sign": {"agree": 6, "disagree": 0}, "on_each_pair's_order": {"agree": 15, "disagree": 0}, "mean_difference": 0.135, "mean_absolute_difference_as_percent_of_the_mean_size": 4.3, "mean_absolute_difference_in_changes_between_members_as_percent_of_their_mean_size": 5.8}, "HSE06-D3 against r²SCAN+rVV10": {"on_each_member's_sign": {"agree": 6, "disagree": 0}, "on_each_pair's_order": {"agree": 14, "disagree": 0, "too_close_to_tell": 1}, "mean_difference": 0.137, "mean_absolute_difference_as_percent_of_the_mean_size": 4.4, "mean_absolute_difference_in_changes_between_members_as_percent_of_their_mean_size": 7.0}, "ωB97M-V against r²SCAN+rVV10": {"on_each_member's_sign": {"agree": 4, "disagree": 0}, "on_each_pair's_order": {"agree": 6, "disagree": 0}, "mean_difference": 0.085, "mean_absolute_difference_as_percent_of_the_mean_size": 2.8, "mean_absolute_difference_in_changes_between_members_as_percent_of_their_mean_size": 3.0}}}]}